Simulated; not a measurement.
{"formula": "Ag3V4S8", "space_group": "Cm", "property": "orbital make-up of the electronic states", "method": {"name": "r²SCAN, with Löwdin's projections of the states", "program": "our DFT code", "known_error": "In our tests on 61 crystals, our DFT code and VASP agreed within 0.05 eV on a centre and 1 point on a share nine times in ten, but another choice of orbitals often changes a share by 10 to 60% of itself, and typically moves a centre by 0.1 eV, or by 0.3 for an early metal's d and 0.7 for a metal's p."}, "notes": ["Our DFT code projects the states on free atoms' orbitals, made orthogonal by Löwdin's method, and our own script averages over energy, so counts and shares are approximate.", "A shell's centre is the mean energy of the middle 80% of its filled states, over all its element's atoms, and its marks are the means around their 10% and 90% points. Its count includes its share of the bonds, so a formally empty shell has one too.", "Energies are from the valence-band top, and states are counted down to −12 eV, or −17 for V 3d and S 3p. A shell may have gaps between its marks, so its centre is a mean and needn't be a level. Weight in a distant band can pull a mark far out, and the centre too.", "The shares of the highest filled and the lowest empty state are means over any states that are degenerate with them. Those within 0.3 eV can differ, since a flatter band nearby can outweigh that state.", "The rest of the states lies in shells that aren't named, such as most elements' outer s, or in no orbital, as between the atoms. Most metals' empty p shells aren't projected on, so their neighbours' counts and shares take in part of that weight.", "The remaining notes are on the crystal's structure and ground state.", "r²SCAN can choose the wrong magnetic order, or give one to a crystal that really has none."], "caution": "The crystal's structure or ground state is in some doubt; see the notes after the results.", "values": {"filled_shells": {"Ag 4d": {"electrons_per_atom": 9.8, "centre_eV": -3.87, "lower_mark_eV": -5.2, "upper_mark_eV": -2.2}, "V 3d": {"electrons_per_atom": 3.7, "centre_eV": -2.19, "lower_mark_eV": -6.0, "upper_mark_eV": -0.3}, "S 3p": {"electrons_per_atom": 4.7, "centre_eV": -3.5, "lower_mark_eV": -5.6, "upper_mark_eV": -1.3}}, "shares_within_0.3_eV_of_the_valence_band_top_percent": {"V 3d": 77, "S 3p": 18, "Ag 4d": 2, "the rest": 3}, "shares_within_0.3_eV_of_the_conduction_band_bottom_percent": {"V 3d": 75, "S 3p": 19, "Ag 4d": 1, "the rest": 5}, "shares_of_the_highest_filled_state_percent": {"V 3d": 75, "S 3p": 20, "Ag 4d": 2, "the rest": 2}, "shares_of_the_lowest_empty_state_percent": {"V 3d": 82, "S 3p": 15, "Ag 4d": 1, "the rest": 2}}, "structure": {"cell": {"a": 11.871, "b": 6.94, "c": 7.909, "beta": 120.76}, "sites": [["Ag", "2a", 0, 0, 0], ["Ag", "4b", 0.2125, 0.2307, 0.0094], ["V", "2a", 0.2992, 0, 0.5515], ["V", "2a", 0.798, 0, 0.5414], ["V", "4b", 0.0783, 0.2737, 0.5422], ["S", "2a", 0.0446, 0, 0.7174], ["S", "2a", 0.0749, 0, 0.3453], ["S", "2a", 0.5464, 0, 0.745], ["S", "2a", 0.5745, 0, 0.318], ["S", "4b", 0.307, 0.2524, 0.7645], ["S", "4b", 0.3367, 0.245, 0.366]], "relaxed_in": "r²SCAN", "starting_structure": "a guess, made by putting other elements into another crystal's structure, and relaxing or resizing it with learned potentials"}, "ground_state": {"method": "r²SCAN", "program": "our DFT code", "energy_above_hull_meV_per_atom": 7, "magnetic_order": "antiferromagnetic", "kind_of_order_is_decided_in_this_method": false}, "notes_on_the_results": {"notes": ["The remaining notes are on the crystal's structure and ground state.", "The magnetic order is undecided, since a last start reached a state below the one that is given, and no other orders were tried there.", "Relaxed from the opposed order's symmetrised structure and larger moments, the crystal reaches a state with parallel spins that lies 1.5 meV per V below the state that is given, with a gap of about 0.3 eV.", "Without a U, the gap in r²SCAN of a compound with moments on an open d shell can be several times too narrow."]}, "run_times": {"this_property": ["Our DFT code, r²SCAN single point with density of states (30 atoms, 75 k-points, 400-point k-mesh for the density of states, spin-polarised): 18 min on 16 vCPUs (Intel Xeon)."]}}